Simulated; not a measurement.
{"film": "amorphous In–Ga–Zn oxide (In:Ga:Zn = 1:1:4)", "defect": "one added Cl", "series": "Added Cl atoms in amorphous In–Ga–Zn oxide (In:Ga:Zn = 1:1:4), from site to site", "method": "Plane-wave PAW DFT in our DFT code, at the one k-point (¼, ¼, ¼) and at the film's own fixed lattice. r²SCAN found the structures, with the middle of a smooth cutoff at 330 eV in the searches and then at 540 eV. HSE06, DD-PBE0 and HISS are single points at those structures, at 510 eV. DD-PBE0 has 1/ε∞ = 0.272 of exact exchange, by the film's calculated ε∞, and HISS is a double range-separated hybrid. An even number of electrons was relaxed without spin, and then tested for a lower magnetic state in r²SCAN, but not in the hybrids. \"HSE06, relaxed\" is no single point, but has each structure converged again in HSE06. At each charge DFT relaxed starting structures about the site. Where a first round of those gave a form of the wanted sort, with an even number of electrons, a learned potential proposed more. The lowest form of that sort was taken, which needn't be the lowest in the cell. Where hops were searched, it then settled, step by step, into any lower minimum that it reaches with its charge kept, either over less than 0.2 eV or, if that minimum is no hop away, by a way no higher than its lowest hop. The film wasn't annealed about it. Only the ion Cl⁻ was searched, between the film's atoms or in the place of an O that it pushes out. The first starts lay within about 3.5 Å of the chosen O, and were followed wherever they relaxed to. A hop moves the defect by over 1.5 Å, or changes which anions are bonded to each other. It keeps its charge all the way, and in r²SCAN has a barrier back of at least 0.15 eV. Ways on which the charge leaves for a band weren't aimed at, and don't count. A move of under 2.5 Å counts only if the ion both loses a metal and gains one. Changing places with an O was hardly searched. A hop may only cross the void that it's in, and leaving that can take several times as much, so the lowest doesn't show how mobile it is. A hop's barrier is r²SCAN's highest saddle over the start, with no zero-point energy or correction for images. Where it has several, those within 0.1 eV of that one were tested too, and some lower ones, as where its prefactor is large. Its rate adds the waiting time over any of them that lengthens the wait by a quarter or more in some method. An untested one may still be the slowest. A rate is along that one way, and counts no time in any minimum but the start. A hop's end may fall further. A single hop may be undone, so these aren't the activation energies of diffusion. Climbing-image nudged elastic bands (NEBs) ran towards the likeliest neighbouring minima. A saddle was sought at each hump, and any that converged was relaxed down both sides, until saddles, or NEBs with no hump, joined the two ends, or a few rounds had run. The lowest hops found are given, with each sort of end in turn. Rates are from harmonic transition-state theory with quantum modes and no thermal expansion, times Skodje and Truhlar's tunnelling factor for a parabolic barrier. A prefactor is one saddle's rate divided by exp(−barrier/kT), so it includes the zero-point energy, which the barrier leaves out. Every method's rate has r²SCAN's prefactor, in which any other mode within 15 cm⁻¹ of zero counts as 15. The modes are the whole cell's, at the lower cutoff. Structures and charges are r²SCAN's. A way that was still unjoined after a few rounds of NEBs was dropped, unless those put it under every joined hop, in which case more were run. In, Ga and Zn count as bonded to O, F or N within 2.65, 2.35 and 2.5 Å, and to Cl within 0.35 more. Two anions are bonded within 2.1 Å, or 2.3 with Cl. A metal's count of O leaves out an added O₂. Its bond to O is broken or made if it passes that length by 0.15 Å on both sides.", "film's_making": "The film is modelled by 6 cubic, periodic and stoichiometric cells of 156 atoms, with no surface and no hydrogen of their own. A learned potential cooled each from a melt, at 10 K/ps from 1,900 to 700 K, at no pressure. 2 more of this film's cells were dropped for beginning to crystallise. r²SCAN relaxed the cells to zero pressure, though a cube keeps a shear stress of about 1 GPa, and aged them: it put a vacancy (neutral, and +2) or a proton at each O, or a hydride beside each metal atom, relaxed, undid that and relaxed again, and kept any form that was over 0.04 eV lower with no O–O or metal–metal bond. A wider search can still find lower ones. A sputtered or ALD film isn't made so, and its structure may differ.", "known_errors": "At 14 sites of seven such defects in two compositions, r²SCAN's search was repeated with about twice the starts and paths. Two, of F and Cl in an O's place, found lower starts and hadn't ended. Of the others' 14 lowest barriers, eight stayed within 0.05 eV, and six fell, by 3 to 23%, so a lower hop is often missed. Converged again in cells four times as large, in r²SCAN at the lower cutoff, 13 barriers moved by 0.06 eV (root mean square; 4% of their mean), and one of them by about 20%. Another, which moves 26 atoms, didn't converge there. At the same structures, 94 r²SCAN barriers, none of them O₂'s, differed in VASP by 0.05 eV (root mean square; 4% of their mean), and the oxide ion's by 9%. Against the RPA at the same structures, 131 barriers of F, Cl, N₂ and the oxide ion differed by 8% in r²SCAN, 4% in HSE06, 5% in DD-PBE0 and 14% in HISS (root mean squares, over their mean of 1.3 eV). These defects' prefactors weren't tested, and nor was the harmonic approximation.", "lab_check": "We know of no measured barrier or rate that is surely this defect's, so these values are unchecked.", "cell": {"atoms": "In12 Ga12 Zn48 O84", "side_Å": 12.52, "film's_density_g/cm³": 5.7}, "site": "cell 4, site 130, an O that was chosen at random, apart from its cell's others, though its defect then led to a lower form of the cell", "charges": [{"charge": "−1", "start": {"it_is": "a chloride ion", "its_anions": [{"atom": "Cl", "its_metals_(and_how_many_O_each_has)": "Zn at 2.43 Å (4 O), In at 2.57 Å (5 O), Zn at 2.77 Å (4 O)", "Bader_charge_e": -0.68}]}, "search": "21 relaxations at neighbouring places, 35 NEBs and 16 saddles, some of which may be the same", "hops": [{"hop": "Cl moves to another place", "its_move_Å": 3.13, "its_metals": {"kept": "Zn", "lost": "InZn", "gained": "Zn2"}, "saddles_on_the_way": 2, "film's_change": {"furthest_move": "Cl by 3.13 Å", "move_over_0.5_Å": "1 Cl, 3 Zn, 4 O and 1 Ga", "bonds_broken": "2 In–O and 5 Zn–O", "bonds_made": "1 Ga–O and 5 Zn–O"}, "saddle": {"its_unstable_mode_moves_most": "O", "its_anions": [{"atom": "Cl", "its_metals_(and_how_many_O_each_has)": "Zn at 2.24 Å (4 O), Zn at 2.43 Å (4 O), Zn at 2.44 Å (4 O), Zn at 2.84 Å (4 O)", "Bader_charge_e": -0.64}], "moving_O's_metals": "Ga at 1.76 Å (4 O), Ga at 1.76 Å (4 O)", "atoms_within_3.5_Å_of_the_moving_O_xyz": "O 0.00 0.00 0.00; Ga 1.01 -0.14 -1.43; Ga -0.65 -0.58 1.53; Cl -0.59 2.64 0.24; O 0.60 -1.81 -2.04; O -0.60 0.98 2.62; O 0.61 -1.60 2.36; O 0.75 1.42 -2.47; O -2.28 -1.52 1.18; O 2.87 -0.03 -1.05; Zn 0.96 2.38 1.84; Zn 2.26 -0.53 2.48", "imaginary_wavenumber_cm⁻¹": 102}, "end": {"it_is": "a chloride ion", "its_anions": [{"atom": "Cl", "its_metals_(and_how_many_O_each_has)": "Zn at 2.27 Å (4 O), Zn at 2.42 Å (4 O), Zn at 2.67 Å (4 O)", "Bader_charge_e": -0.67}]}, "end_over_the_start_eV": {"r²SCAN": 1.98, "HSE06": 2.04, "DD-PBE0": 2.09, "HISS": 2.35, "HSE06, relaxed": 2.03}, "barrier_eV": {"r²SCAN": 2.14, "HSE06": 2.22, "DD-PBE0": 2.27, "HISS": 2.51, "HSE06, relaxed": 2.22}, "barrier's_range_across_methods": {"eV": 0.37, "percent_of_their_mean": 16}, "zero-point_change_eV": -0.07, "rates": {"100 °C": {"prefactor_THz": 30.0, "log10_of_the_rate_per_second": {"r²SCAN": -15.4, "HSE06": -16.6, "DD-PBE0": -17.1, "HISS": -20.4, "HSE06, relaxed": -16.5}, "range_in_decades": 5.0}, "250 °C": {"prefactor_THz": 22.0, "log10_of_the_rate_per_second": {"r²SCAN": -7.3, "HSE06": -8.1, "DD-PBE0": -8.5, "HISS": -10.8, "HSE06, relaxed": -8.1}, "range_in_decades": 3.6}, "400 °C": {"prefactor_THz": 19.0, "log10_of_the_rate_per_second": {"r²SCAN": -2.7, "HSE06": -3.4, "DD-PBE0": -3.7, "HISS": -5.5, "HSE06, relaxed": -3.4}, "range_in_decades": 2.8}}}, {"hop": "Cl moves to another place", "its_move_Å": 3.72, "its_metals": {"kept": "none", "lost": "InZn2", "gained": "Zn3"}, "saddles_on_the_way": 1, "film's_change": {"furthest_move": "Cl by 3.72 Å", "move_over_0.5_Å": "1 Cl, 2 O and 1 Zn", "bonds_broken": "3 Zn–O", "bonds_made": "2 Zn–O"}, "saddle": {"its_unstable_mode_moves_most": "Cl", "its_anions": [{"atom": "Cl", "its_metals_(and_how_many_O_each_has)": "Zn at 2.24 Å (3 O), Zn at 2.41 Å (3 O), Zn at 2.85 Å (4 O)", "Bader_charge_e": -0.65}], "atoms_within_3.5_Å_of_the_moving_Cl_xyz": "Cl 0.00 0.00 0.00; Zn -2.07 0.63 0.59; Zn 0.01 -2.13 -1.12; O 1.20 -2.54 0.34; O 0.05 1.03 2.65; Zn 0.25 -1.86 2.14; O -2.78 0.12 -1.11; Ga 1.75 1.25 2.11; O 2.49 -0.38 -1.70; O -0.15 -1.29 -2.82; O 2.38 2.01 0.44; O -1.91 2.60 0.52; Zn -1.96 -0.55 -2.79; Ga 3.08 1.23 -1.05", "imaginary_wavenumber_cm⁻¹": 63}, "end": {"it_is": "a chloride ion", "its_anions": [{"atom": "Cl", "its_metals_(and_how_many_O_each_has)": "Zn at 2.28 Å (3 O), Zn at 2.34 Å (3 O), Zn at 2.37 Å (4 O)", "Bader_charge_e": -0.65}]}, "end_over_the_start_eV": {"r²SCAN": 1.82, "HSE06": 1.87, "DD-PBE0": 1.87, "HISS": 1.88, "HSE06, relaxed": 1.87}, "barrier_eV": {"r²SCAN": 2.52, "HSE06": 2.58, "DD-PBE0": 2.6, "HISS": 2.71, "HSE06, relaxed": 2.58}, "barrier's_range_across_methods": {"eV": 0.2, "percent_of_their_mean": 8}, "zero-point_change_eV": 0.03, "rates": {"100 °C": {"prefactor_THz": 1.4, "log10_of_the_rate_per_second": {"r²SCAN": -21.8, "HSE06": -22.7, "DD-PBE0": -22.9, "HISS": -24.5, "HSE06, relaxed": -22.7}, "range_in_decades": 2.6}, "250 °C": {"prefactor_THz": 1.6, "log10_of_the_rate_per_second": {"r²SCAN": -12.0, "HSE06": -12.7, "DD-PBE0": -12.8, "HISS": -13.9, "HSE06, relaxed": -12.6}, "range_in_decades": 1.9}, "400 °C": {"prefactor_THz": 1.8, "log10_of_the_rate_per_second": {"r²SCAN": -6.6, "HSE06": -7.1, "DD-PBE0": -7.2, "HISS": -8.1, "HSE06, relaxed": -7.1}, "range_in_decades": 1.5}}}], "barriers_of_the_other_hops_that_were_found,_in_r²SCAN_at_the_lower_cutoff_eV": [2.94, 3.04]}], "note_on_the_runs": "A run of rough relaxations has up to four, with the time of all and the steps of the longest.", "run_times": ["rough r²SCAN relaxations of a search, in our DFT code, 6 runs (157 atoms): 179 to 745 s each on 4 vCPUs (AMD EPYC).", "rough r²SCAN bands, with their saddles and descents, in our DFT code, 35 runs (157 atoms): 324 to 3,201 s each on 4 vCPUs (AMD EPYC, AMD EPYC 9755, Intel Xeon).", "r²SCAN saddle search and single point, in our DFT code, 2 runs (157 atoms): 271 to 288 s each on 8 vCPUs (AMD EPYC 9755).", "single points in HSE06, DD-PBE0, HISS, with the search for lower states, in our DFT code, 4 runs (157 atoms): 37 to 47 s each on one H100.", "HSE06 saddle search and single point, in our DFT code, 2 runs (157 atoms): 28 to 35 s each on one H100.", "r²SCAN relaxation and single point, in our DFT code, 2 runs (157 atoms): 203 to 217 s each on 8 vCPUs (AMD EPYC 9755).", "HSE06 relaxation and single point, in our DFT code, 2 runs (157 atoms): 21 to 22 s each on one H100.", "the whole cell's rough r²SCAN force constants, by finite differences, in our DFT code, 3 runs (157 atoms): 161 to 215 s each on one H100."]}